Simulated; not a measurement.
{"formula": "RbPtAtO6", "space_group": "P312", "property": "Bader charges", "method": {"name": "r²SCAN, with Bader's analysis of the density", "program": "our DFT code", "known_error": "In our tests on over 100 crystals, our DFT code's and VASP's mean charges of an element differed by 0.01 e in the median, and by about 0.3 e at most, in perchlorates, where our DFT code's match a calculation with all the electrons."}, "notes": ["A Bader charge is not an oxidation state: in a salt it's usually smaller, and in an alloy it also counts how the atoms share the space.", "Our own script averages the atoms' charges, and gives any maximum of the density on a bond between two like atoms of a non-metal or metalloid to those atoms.", "The values leave out spin–orbit coupling.", "The remaining notes are on the crystal's structure and ground state.", "Nearly all the compounds of At from which the hull is built are copies of like elements' compounds, so a missing competing phase is likelier than usual.", "Spin–orbit coupling, left out unless a result names it, is strong in At. In our r²SCAN tests it raised four astatides' formation energies by 0.2 eV per At atom, lowered KAtF₄'s by as much, and narrowed the astatides' gaps by up to 0.9 eV.", "In our tests on compounds of Rh, Ir, Pd, Pt or Au with oxygen or a halogen, the gap in r²SCAN was typically 30 to 50% narrower than HSE06's, which may itself be too wide."], "values": {"mean_charges_e": {"Rb": 0.92, "Pt": 1.76, "At": 3.06, "O": -0.96}, "mean_basin_volumes_Å3": {"Rb": 27.2, "Pt": 12.2, "At": 12.8, "O": 15.8}}, "structure": {"cell": {"a": 5.342, "c": 6.393}, "sites": [["Rb", "1a", 0, 0, 0], ["Pt", "1d", "1/3", "2/3", 0.5], ["At", "1f", "2/3", "1/3", 0.5], ["O", "6l", 0.0094, 0.372, 0.6719]], "relaxed_in": "r²SCAN", "starting_structure": "a guess, made by putting other elements into another crystal's structure, with its cell estimated from like compounds, by learned potentials and a fit to DFT's volumes"}, "ground_state": {"method": "r²SCAN", "program": "our DFT code", "energy_above_hull_meV_per_atom": 82, "magnetic_order": "none"}, "notes_on_the_results": {"notes": ["The basins leave out 7% of the cell, where the density is under 0.001 electrons per bohr³."]}, "run_times": {"this_property": ["Our DFT code, r²SCAN single point with Bader charges (9 atoms, 294 k-points): 26 s on 4 vCPUs (Intel Xeon)."]}}